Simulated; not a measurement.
{"formula": "AgRh2F12", "space_group": "P-1", "property": "magnetic ground state among collinear orders", "method": {"name": "r²SCAN+rVV10", "program": "dft", "known_error": "On oxides and halides that come out as metals without a U in our tests, it told rightly whether a magnet has a net moment or is an antiferromagnet in 25 of 44, and gave moments to 32 of 38 that have no magnetic order. Its competing phases and elements may have used one too. Put on one zero, their energies agreed within 0.13 meV per atom in nine of ten, but about one magnetic run in fifty ended in another state."}, "notes": ["The moments are spins alone, and a site's is that within a sphere whose radius is about 0.4 of its atom's shortest bond. That holds only a third to three quarters of a 4d or 5d ion's spin.", "A label such as F1 counts that element's sites, in the structure's order.", "Without a U, r²SCAN+rVV10 can turn an insulating oxide or halide with moments into a metal.", "r²SCAN+rVV10 can give a metal moments that are too large, or that the real one lacks, and can choose the wrong order."], "caution": "Some of these results are doubtful; see the notes after them.", "structure": {"cell": {"a": 4.954, "b": 5.535, "c": 8.475, "alpha": 75.91, "beta": 90.57, "gamma": 61.66}, "sites": [["Ag", "1a", 0, 0, 0], ["Rh", "2i", 0.25, 0.5137, 0.7363], ["F", "2i", 0.1741, 0.2596, 0.2906], ["F", "2i", 0.2126, 0.2773, 0.6296], ["F", "2i", 0.2419, 0.2822, 0.9366], ["F", "2i", 0.2824, 0.7433, 0.5533], ["F", "2i", 0.3083, 0.7359, 0.8617], ["F", "2i", 0.3075, 0.734, 0.2278]], "relaxed_in": "r²SCAN+rVV10", "starting_structure": "a guess, made by putting other elements into another crystal's structure, and relaxing or resizing it with learned potentials"}, "values": {"magnetic_order": "ferromagnetic", "kind_of_order_is_decided_in_this_method": false, "net_moment_μB_per_formula_unit": 5.0, "magnetisation_T": 0.3, "site_moments_μB": {"Ag": 0.52, "Rh": 0.98, "F1": 0.14, "F2": 0.16, "F3": 0.12, "F4": 0.23, "F5": 0.13, "F6": 0.12}, "spin_polarisation_at_fermi_level_percent": -100, "whole_band_gap_of_the_insulating_spin_eV": 2.96, "list_of_orders": [{"order": "parallel spins", "energy_meV_per_magnetic_atom": 0}, {"order": "spins opposed in none of the Ag–Rh pairs at 3.69 Å, none at 3.86 Å and all of the Rh–Rh pairs at 4.73 Å", "energy_meV_per_magnetic_atom": 0.7}, {"order": "spins opposed in half of the Ag–Rh pairs at 3.69 Å, none at 3.86 Å and all of the Rh–Rh pairs at 4.73 Å", "energy_meV_per_magnetic_atom": 4.4}, {"order": "spins opposed in all of the Ag–Rh pairs at 3.69 Å, none at 3.86 Å and all of the Rh–Rh pairs at 4.73 Å", "energy_meV_per_magnetic_atom": 32}, {"order": "Ag opposed to Rh (spins opposed in all of the Ag–Rh pairs at 3.69 Å, all at 3.86 Å and none of the Rh–Rh pairs at 4.73 Å)", "energy_meV_per_magnetic_atom": 40}]}, "ground_state": {"method": "r²SCAN+rVV10", "program": "dft", "energy_above_hull_meV_per_atom": 0}, "notes_on_the_results": {"notes": ["By their coarse meshes of k-points, the list's energies can be several meV off.", "The polarisation is averaged over about 0.1 eV, and is negative since it favours the minority spin.", "The magnetic order is undecided, since the lowest states are too close to rank with confidence. One of them has opposed spins and no net moment, and the values are for another.", "This is the lowest state found from 19 collinear starts. The list's distances and energies, per Ag or Rh atom, are from rougher runs with fewer k-points, on the structure relaxed from parallel spins. With the two compared states relaxed and with the full k-points, the best other state lies 0.4 meV per Ag or Rh atom higher. The list leaves out further states, from +5.4 up.", "It is a half-metal, with its gap in the majority spin.", "The ground state leaves out spin–orbit coupling, which is strong on Rh, and can change or remove the moments, and with them the order and any gap."]}}